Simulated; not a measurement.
{"property": "ideal shear strength", "host": "GaAs", "host_structure": "zinc-blende", "load": "shear on (1 1 1) along [1 1 -2]", "guest": "Bi on 1 of 8 As sites", "cell": "Ga8As7Bi", "series": ["The ideal strength of zinc-blende GaAs in shear on (1 1 1) along [1 1 -2], with a guest on 1 of 8 As sites", "The ideal strength of zinc-blende GaAs in shear on (1 1 1) along [1 1 -2], by its share of Bi on As sites"], "definition": "The crystal's (1 1 1) planes, whose normal is z, are sheared evenly towards [1 1 -2], which is x, with its atoms and the other five stresses relaxed. The guests form an ordered, neutral superlattice, whether or not so much would dissolve. Its planes of guests can set the peak, so a random solution's strength may be quite different. The ideal strength is the first peak of the true stress against the engineering strain, along a path that keeps the cell's periodicity and the symmetry that the load leaves. It is an upper bound for a crystal with no defects, and real ones usually fail far below it.", "method": "r²SCAN, PBEsol and RPBE each relaxed the crystal and followed its own path, in VASP 6.6.1 (a patched build), in a cell of 16 atoms with 216 k-points and Gaussian smearing of 0.1 eV. All values are from plane waves to 600 eV and the PAW datasets Ga_h, As_d and Bi_d_GW. Stresses were corrected for the basis's Pulay stress. An optimiser of ours relaxed whatever the load's symmetry leaves free, until what was left should change the stress by about 1% or 0.02 GPa, though a point, even the peak, can be some 6% high where the crystal is about to give way. The highest point was then nudged, within that symmetry, and relaxed again more tightly. A fall of under 2% or 0.1 GPa isn't counted as a peak. The peak is the highest calculated point, so its strain can be off by half a step, and its stress can be about 2% low. HSE06 is a single point at r²SCAN's peak, on 8 k-points. Its stress is the slope of its energy along that path, with r²SCAN's change to the finer mesh added, so it only estimates its own peak. The runs had no spin, and at the highest stress a start from parallel moments found no lower state. With no load, the cell was also relaxed from a shake, which found nothing over 0.015 eV lower. It was then relaxed with each unlike bond of the guest pulled open by 1 Å, which found nothing over 0.01 eV lower. The pure host's path, on its own usual k-mesh, was tested near its highest stress, and further back if it was unstable there. The test took the phonons by finite displacements (Phonopy), at the 16 wavevectors of a supercell of 32 atoms with 64 k-points, and long waves in every direction from the elastic constants under that stress. It misses instabilities at other wavevectors, and any that has healed by that strain. Wavevectors are in the conventional cell's reciprocal vectors. Gaps are those on the k-mesh. There is no spin–orbit coupling, zero-point motion or temperature.", "known_errors": "Values of this sort haven't been checked against measurements. In a sample of cases, a finer k-mesh with less smearing moved most peaks by under 1%, but several metals' by up to 7%. Where a curve pauses, the mesh can also decide whether that pause counts as the first peak, and so change the value severalfold. Single points in a second code, our DFT code, on the same structures gave most peak stresses within 2%, and all over 1 GPa within 6%. Where PBEsol's peak was estimated in the same way as HSE06's, as a test, it missed that functional's own by 1% at the median, but by over 10% in a few cases. ", "doubts": ["Some of these results are doubtful; see the notes after them."], "peak_stress_GPa": {"r2SCAN": 5.16, "PBEsol": 3.99, "RPBE": 4.26, "HSE06": 5.43}, "agreement": "The methods span 1.44 GPa, or 31% of their mean size.", "strain_at_the_peak_percent": {"r2SCAN": 28.0, "PBEsol": 24.5, "RPBE": 28.0}, "how_the_path_ends": {"r2SCAN, PBEsol and RPBE": "The stress passes through a smooth peak."}, "earlier_instability": "Whether a distortion that the path forbids sets in earlier wasn't tested. In r²SCAN, in the pure host, no tested phonon or long wave is clearly unstable at a strain of 28.0%, where the stress is 97% of its highest.", "pure_host_peak_stress_on_the_same_k_points_GPa": {"r2SCAN": 6.35, "PBEsol": 5.04, "RPBE": 5.3}, "change_from_the_pure_host_percent": {"r2SCAN": -18.7, "PBEsol": -20.9, "RPBE": -19.6}, "agreement_on_the_change": "The methods agree on the sign. They span 2.2 percentage points, or 11% of their mean size.", "unstrained_crystal": {"space_group": "F-43m (216)", "conventional_cell_to_which_the_indices_refer_as_a_mean_over_the_supercell": {"r2SCAN": {"a_ang": 5.756}, "PBEsol": {"a_ang": 5.747}, "RPBE": {"a_ang": 5.899}}, "volume_that_the_guest_adds_good_to_about_1_r2SCAN_ang3": 16.9, "structure_r2SCAN": {"cell_ang": [[-2.35, 4.07, 6.647], [-2.35, -4.07, 6.647], [4.7, 0.0, 6.647]], "atoms_ang": ["Ga 0.000 0.000 -0.124", "Ga 2.467 0.000 3.365", "As 2.351 0.000 5.815", "Ga -1.234 -2.137 3.365", "As -1.175 -2.036 5.815", "Ga 1.179 -2.042 6.644", "As 1.175 -2.036 9.140", "Ga -1.234 2.137 3.365", "As -1.175 2.036 5.815", "Ga 1.179 2.042 6.644", "As 1.175 2.036 9.140", "Ga -2.357 0.000 6.644", "As -2.351 0.000 9.140", "Ga 0.000 0.000 9.978", "As 0.000 0.000 12.463", "Bi 0.000 0.000 2.493"]}}, "path_r2SCAN": {"columns": ["strain_percent", "stress_GPa", "energy_meV_per_atom", "volume_change_percent", "strain_along_z_percent", "the_Ga–Bi_bond_that_stretches_most_ang", "gap_eV"], "rows": ["0.0 | 0.0 | 0.0 | 0.0 | 0.0 | 2.617 | 0.18", "1.4 | 0.49 | 0.5 | 0.0 | 0.0 | 2.621 | 0.13", "3.5 | 1.18 | 3.3 | 0.0 | 0.0 | 2.625 | 0.07", "7.0 | 2.21 | 12.2 | 0.0 | 0.1 | 2.631 | 0.13", "10.5 | 3.09 | 26.3 | -0.1 | 0.2 | 2.64 | 0.23", "14.0 | 3.82 | 44.7 | -0.3 | 0.2 | 2.649 | 0.19", "17.5 | 4.4 | 66.7 | -0.5 | 0.3 | 2.658 | 0.0", "21.0 | 4.8 | 91.4 | -0.7 | 0.2 | 2.674 | 0.0", "24.5 | 5.05 | 117.9 | -1.2 | 0.1 | 2.688 | 0.0", "28.0 | 5.16 | 145.6 | -1.7 | 0.0 | 2.707 | 0.0", "31.5 | 5.14 | 173.5 | -2.5 | -0.3 | 2.734 | 0.0", "35.0 | 5.09 | 200.8 | -3.2 | -0.5 | 2.768 | 0.0", "38.5 | 5.05 | 227.8 | -4.1 | -0.7 | 2.811 | 0.0"]}, "path_PBEsol_strain_percent_and_stress_GPa": "0.0 0.0; 1.4 0.43; 3.5 1.05; 7.0 1.96; 10.5 2.72; 14.0 3.31; 17.5 3.72; 21.0 3.97; 24.5 3.99; 28.0 3.84", "path_RPBE_strain_percent_and_stress_GPa": "0.0 0.0; 1.4 0.4; 3.5 0.97; 7.0 1.84; 10.5 2.57; 14.0 3.16; 17.5 3.62; 21.0 3.98; 24.5 4.22; 28.0 4.26; 31.5 4.14", "at_the_highest_stress_r2SCAN": {"space_group": "Cm (8)", "stresses_xx_yy_zz_yz_xz_xy_GPa_tension_positive": [0.0, 0.0, 0.0, 0.0, 5.16, 0.0], "bonds_in_the_cell_with_their_lengths_unstrained_and_here_ang": ["2 Ga–Bi: 2.62 to 2.71", "4 Ga–As: 2.45 to 2.52", "4 Ga–As: 2.50 to 2.57", "2 Ga–As: 2.48 to 2.54", "2 Ga–As: 2.50 to 2.56", "1 Ga–As: 2.45 to 2.47", "1 Ga–As: 2.45 to 2.46", "3 more sets", "4 Ga–As: 2.50 to 2.47", "2 Ga–As: 2.48 to 2.45", "2 Ga–As: 2.45 to 2.42"], "structure": {"cell_ang": [[-0.37, 4.213, 6.647], [-0.37, -4.213, 6.647], [6.323, 0.0, 6.647]], "atoms_ang": ["Ga -0.144 0.000 -0.138", "Ga 3.293 0.000 3.471", "As 3.794 0.000 5.882", "Ga -0.229 -2.211 3.361", "As 0.522 -2.119 5.766", "Ga 2.907 -2.163 6.710", "As 3.727 -2.119 9.134", "Ga -0.229 2.211 3.361", "As 0.522 2.119 5.766", "Ga 2.907 2.163 6.710", "As 3.727 2.119 9.134", "Ga -0.406 0.000 6.638", "As 0.399 0.000 9.074", "Ga 2.797 0.000 10.005", "As 3.520 0.000 12.435", "Bi 0.809 0.000 2.394"]}}, "gaps_there_on_HSE06's_mesh_eV": {"HSE06": 0.0, "r2SCAN": 0.0}, "notes_on_the_results": {"doubts": ["HSE06's estimate is rough, since on its coarser k-mesh the same estimate of r²SCAN's own stress is 25% off."]}, "run_times": ["r²SCAN relaxation of the crystal, in VASP, 2 runs (2 atoms): 92 to 220 s each on 16 vCPUs (AMD EPYC).", "r²SCAN relaxations of the crystal with its guest, in VASP (16 atoms): 5,641 s on 32 vCPUs (Intel Xeon).", "r²SCAN relaxation of the crystal, in VASP (16 atoms): 3,318 s on 32 vCPUs (AMD EPYC).", "r²SCAN relaxations along the path, in VASP, 13 runs (16 atoms): 1,505 to 2,934 s each on 32 vCPUs (AMD EPYC, Intel Xeon).", "r²SCAN relaxations along the path, in VASP, 9 runs (2 atoms): 674 to 1,684 s each on 16 vCPUs (AMD EPYC).", "r²SCAN phonons and stiffness of the unstrained crystal, in VASP (32 atoms): 3,883 s on 32 vCPUs (AMD EPYC).", "r²SCAN phonons and stiffness of the strained crystal, in VASP (32 atoms): 16,834 s on 32 vCPUs (AMD EPYC).", "r²SCAN single point at the peak, and a trial of moments, in VASP (16 atoms): 2,770 s on 32 vCPUs (AMD EPYC).", "HSE06 single point at the peak, in VASP (16 atoms): 3,668 s on 32 vCPUs (AMD EPYC).", "r²SCAN single point at the peak, in VASP (16 atoms): 329 s on 32 vCPUs (AMD EPYC).", "PBEsol relaxation of the crystal, in VASP (16 atoms): 231 s on 32 vCPUs (AMD EPYC).", "PBEsol relaxations along the path, in VASP, 3 runs (16 atoms): 1,366 to 1,490 s each on 32 vCPUs (AMD EPYC, Intel Xeon).", "PBEsol relaxation of the crystal, in VASP (2 atoms): 13 s on 16 vCPUs (AMD EPYC).", "PBEsol relaxations along the path, in VASP (2 atoms): 571 s on 16 vCPUs (AMD EPYC).", "RPBE relaxation of the crystal, in VASP (16 atoms): 337 s on 32 vCPUs (AMD EPYC).", "RPBE relaxations along the path, in VASP, 4 runs (16 atoms): 916 to 1,560 s each on 32 vCPUs (AMD EPYC).", "RPBE relaxation of the crystal, in VASP (2 atoms): 30 s on 16 vCPUs (AMD EPYC).", "RPBE relaxations along the path, in VASP (2 atoms): 781 s on 16 vCPUs (AMD EPYC)."]}